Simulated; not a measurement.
{"property": "energy of slip along a plane", "host": "ZrB2", "host_structure": "AlB2-type", "slip": "slip by 1/3[1 1 -2 -3] on (0 1 -1 1)", "series": ["The slip by 1/3[1 1 -2 -3] on (0 1 -1 1) in AlB2-type crystals", "Slip in AlB2-type ZrB2"], "definition": "It's the generalised stacking-fault energy: the excess over the perfect crystal, for each unit of area, as the crystal above a plane slips on that below. Its highest value is the unstable fault energy, and isn't a dislocation's Peierls barrier. On the straight path the atoms and the cell relax only along the normal. On the free path they also relax sideways, at right angles to the vector. No atom relaxes along the vector, and the plane keeps its smallest cell, so a lower route may exist. This slip was chosen for its wide gap and short vector, and needn't be one that the crystal uses. Where the plane has unlike gaps between its layers of atoms, the curve is for one of them, which the structure shows.", "method": "r²SCAN, with plane waves and PAW, in a leaning periodic cell of 30 atoms with no vacuum, and one slip plane in its 22 Å. The learned potential PET-MAD mapped 187 shifts, up to 1.7 Å to either side of the straight path, in each of 2 gaps between atomic planes, and chose the gap. Its lowest route gave the free path's starts. The plane waves faded out smoothly about a cutoff of 300 eV, with Gaussian smearing of 0.2 eV, and energies are taken to zero width. It was relaxed on 10×7×1 k-points, and its energy is on 18×12×2 (generalised). The DFT code's search for lower electronic states ran on each final structure, and included magnetic ones. PBEsol, RPBE and LDA repeated the highest points as single points on r²SCAN's structures, at 300, 300 and 300 eV. The structures were scaled by 0.993 for PBEsol, 1.005 for RPBE and 0.987 for LDA, which brings the pure host to that functional's own volume. There is no spin–orbit coupling, and no vibration or temperature. Neighbours are listed out to 2.23 Å, or to 1.22 times the nearest one's distance if that is more.", "known_errors": "The energy of slip hasn't been checked against measurements. Cells half as long again moved six curves' tops by 0.3% on average. A search on a wider grid, with about four times the points, found no lower unbroken path for any of 20 curves drawn at random.", "geometry_r2SCAN": {"vector_in_the_printed_cells_ang": [-1.584, -4.487, 0.0], "its_length_ang": 4.758, "gap_between_the_atomic_planes_ang": 1.447}, "straight_path": {"highest_energy_mJ_per_m2": {"r2SCAN": 4387, "PBEsol": 4474, "RPBE": 4107, "LDA": 4625}, "agreement": "The methods agree on the sign. They span 518, or 12% of their mean size.", "its_share_of_the_vector": 0.5, "steepest_slope_r2SCAN_GPa": 43.06, "curve_r2SCAN": {"share_of_the_vector": [0.062, 0.125, 0.188, 0.25, 0.312, 0.375, 0.438, 0.5, 0.562, 0.625, 0.688, 0.75, 0.812, 0.875, 0.938], "energy_mJ_per_m2": [418, 1352, 2288, 3117, 3731, 4070, 4289, 4387, 4350, 4228, 4046, 3706, 2766, 1508, 433], "restoring_stress_GPa": [25.99, 33.12, 29.42, 25.12, 14.67, 9.22, 5.14, 1.3, -3.05, -4.82, -7.8, -18.3, -40.14, -41.63, -27.66], "expansion_along_the_normal_ang": [0.02, 0.1, 0.2, 0.31, 0.41, 0.48, 0.57, 0.57, 0.47, 0.38, 0.32, 0.28, 0.21, 0.11, 0.03], "shortest_distance_across_the_plane_ang": ["B–B 2.05", "B–B 2.40", "Zr–B 2.47", "B–Zr 2.53", "Zr–B 2.62", "B–Zr 2.70", "B–B 2.68", "B–B 2.43", "B–B 2.09", "B–B 1.91", "B–B 1.83", "B–B 1.79", "B–B 1.74", "B–B 1.71", "B–B 1.73"]}, "at_the_highest_point_r2SCAN": {"on_the_coarser_mesh_mJ_per_m2": 4363, "nearest_inequivalent_atoms": [{"element": "B", "height_ang": -3.89, "neighbours_ang": "2 B at 1.829, 1 B at 1.839", "bader_charge_e": -0.86}, {"element": "Zr", "height_ang": -3.55, "neighbours_ang": "6 B at 2.545, 3 B at 2.552, 1 B at 2.559, 2 B at 2.573", "bader_charge_e": 1.66}, {"element": "B", "height_ang": -3.16, "neighbours_ang": "2 B at 1.829, 1 B at 1.840", "bader_charge_e": -0.85}, {"element": "B", "height_ang": -1.7, "neighbours_ang": "2 B at 1.819, 1 B at 1.840", "bader_charge_e": -0.68}, {"element": "Zr", "height_ang": -1.4, "neighbours_ang": "1 B at 2.503, 2 B at 2.515, 3 B at 2.541, 3 B at 2.554, 1 B at 2.892, 1 Zr at 2.968", "bader_charge_e": 1.58}, {"element": "B", "height_ang": -1.0, "neighbours_ang": "2 B at 1.819", "bader_charge_e": -0.84}], "cell_ang": [[3.167, 0.0, 0.0], [1.584, 4.487, 0.0], [-0.792, -1.063, 22.276]], "atoms_ang": ["B 1.584 0.846 0.729", "Zr 3.167 2.810 1.089", "B 3.167 0.287 1.451", "B 1.584 3.657 2.900", "Zr 1.584 1.134 3.261", "B 3.167 3.098 3.622", "B 3.167 1.980 5.071", "Zr 1.584 3.944 5.432", "B 1.584 1.421 5.793", "B 1.584 0.303 7.253", "Zr 3.167 2.267 7.597", "B 0.000 -0.256 7.978", "B 1.584 3.114 9.439", "Zr 1.584 0.591 9.740", "B 3.167 2.555 10.139", "B 3.959 3.680 12.144", "Zr 0.792 1.157 12.544", "B 2.375 3.121 12.844", "B 2.375 2.004 14.305", "Zr 2.375 -0.519 14.687", "B 0.792 1.445 15.030", "B 0.792 0.327 16.490", "Zr 2.375 2.291 16.852", "B 2.375 -0.232 17.213", "B 0.792 3.137 18.662", "Zr 0.792 0.614 19.023", "B 2.375 2.578 19.383", "B 2.375 1.460 20.832", "Zr 3.959 3.425 21.195", "B 0.792 0.902 21.555"]}}, "free_path": "It leapt 1.2 Å sideways between two points, past a ridge that wasn't calculated, so it gives no barrier.", "perfect_crystal_r2SCAN": {"space_group": "P6/mmm (191)", "unstrained_cell_to_which_the_indices_refer": {"a_ang": 3.167, "b_ang": 3.167, "c_ang": 3.551, "alpha": 90.0, "beta": 90.0, "gamma": 120.0}, "bulk_modulus_at_fixed_shape_and_sites_GPa": 243, "atoms": [{"element": "B", "neighbours_ang": "3 B at 1.829", "bader_charge_e": -0.82}, {"element": "Zr", "neighbours_ang": "12 B at 2.549", "bader_charge_e": 1.65}]}, "run_times": ["r²SCAN relaxation of the perfect crystal, in the DFT code (3 atoms): 14 s on 8 vCPUs (AMD EPYC).", "a search of paths of slip on the learned potential PET-MAD (18 atoms): 65 s on 16 vCPUs (Intel Xeon).", "r²SCAN single points of the perfect crystal, in the DFT code (30 atoms): 178 s on 8 vCPUs (AMD EPYC 9755).", "r²SCAN relaxations and single points along a slip, in the DFT code, 32 runs (30 atoms): 102 to 847 s each on 16 vCPUs (AMD EPYC, AMD EPYC 9755, Intel Xeon).", "PBEsol search for the perfect crystal's volume, in the DFT code (3 atoms): 6 s on 8 vCPUs (AMD EPYC).", "PBEsol single points on r²SCAN's structures, in the DFT code (30 atoms): 701 s on 16 vCPUs (Intel Xeon).", "RPBE search for the perfect crystal's volume, in the DFT code (3 atoms): 6 s on 8 vCPUs (AMD EPYC).", "RPBE single points on r²SCAN's structures, in the DFT code (30 atoms): 153 s on 16 vCPUs (AMD EPYC).", "LDA search for the perfect crystal's volume, in the DFT code (3 atoms): 5 s on 8 vCPUs (AMD EPYC).", "LDA single points on r²SCAN's structures, in the DFT code (30 atoms): 155 s on 16 vCPUs (AMD EPYC)."]}